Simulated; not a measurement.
{"property": "how strain changes a point defect's energies", "host": "wurtzite AlN", "formula": "AlN", "defect": "Li on a site of Al paired with Ti on a site of Al", "symbol": "Li_Al–Ti_Al", "method": "Plane-wave PAW DFT, in a supercell of 300 sites with one k-point at Γ, Gaussian smearing of 0.01 eV and no symmetry, at 0 K and without vibrations, dispersion or spin–orbit coupling. Each charge starts from its own lowest site, structure and spin, which a search of many sites, rebonded shapes and random moves had found in r²SCAN and HSE06, without strain and with an older build. HSE06 relaxed the atoms to 0.005 eV/Å without strain, and to 0.01 at each strain of the series. DD-r²SCAN and r²SCAN each moved the atoms again, without strain. Each method has its own lattice and elastic constants, and its cutoff's middle is 510 eV in HSE06, 570 eV in DD-r²SCAN and 570 eV in r²SCAN. DD-r²SCAN is a dielectric-dependent global hybrid on r²SCAN, whose 23.6% of exact exchange is the inverse of r²SCAN's optical permittivity. G₀W₀ gives only the slope of the host's gap, on r²SCAN's orbitals and lattice and among 6×6×2 k-points, and warned that its gap or screening isn't converged. Each relaxed cell was searched for lower electronic states, with an open shell's net spin held. A strained one starts from the unstrained structure and magnetic order, so another form may come lower under strain. Dipoles come from the stress less the perfect supercell's, averaged over the defect's own symmetry. Charged formation energies have Kumagai and Oba's correction, with r²SCAN's static permittivity and its slope in the strain. Their dipoles take the band edge's own slope, in place of the program's estimated offset.", "known_error": "Against measurements, and as a share of their mean size, HSE06 missed the volumes of 12 dopants in Si, Ge, GaAs and diamond by 20% on average, the pressure shifts of 16 levels in Si, Ge, GaAs and InP by 19%, and the traceless dipoles of 6 defects in Si and diamond by 26%, with every clear sign right. Most of those levels' shifts are largely the band's own. No other host was checked, and so no oxide or nitride.", "definitions": "Strain and stress are positive in tension. The conventional cell's a lies along x and its b in the plane of x and y, and tensors are listed as xx, yy, zz, yz, xz and xy. The elastic dipole is minus the formation energy's slope in the strain, with the atoms' chemical potentials fixed. The relaxation volume is that energy's slope in the pressure, where 1 Å³ is 6.24 meV/GPa. It's the crystal's change of volume at a fixed number of sites. An atom's listed neighbours are only its nearest, and may leave out bonds that are over about a tenth longer. A charged defect's values depend on where its electrons go, and have the Fermi level tied to the valence band's top unless they name the conduction band. Where a strain splits either edge, dipoles and slopes take its mean, while the series takes the highest valence state and the lowest conduction one. Under biaxial strain the crystal is a film on the named plane with a free face, and under uniaxial stress a bar along the named direction with free sides, both by linear elasticity. Slopes are for the printed orientation under each equivalent plane or direction. The series takes at each sign the one that lowers the energy most, as if the defect could turn. Each charge is oriented and turned by itself, so the difference of two charges' printed slopes needn't be a level's. The values hold only for the printed form and its copies under the host's symmetry. Any form on an unlike site or along an unlike bond (basal instead of along c, or the reverse) wasn't strained, though it can lie close in energy and have slopes of the other sign.", "notes": ["By the search it can also take the charge +1, at which it wasn't strained."], "host_crystal": {"space_group": "P6_3mc", "a_b_c_Å": {"HSE06": [3.105, 3.105, 4.968], "DD-r²SCAN": [3.094, 3.094, 4.951], "r²SCAN": [3.107, 3.107, 4.979]}, "volume_per_atom_Å3": {"HSE06": 10.37, "DD-r²SCAN": 10.26, "r²SCAN": 10.41}, "bulk_modulus_GPa": {"HSE06": 212, "DD-r²SCAN": 220, "r²SCAN": 210}, "elastic_constants_in_HSE06_GPa": {"C11": 406, "C12": 140, "C13": 110, "C33": 381, "C44": 123, "C66": 133}, "band_gap_eV": {"HSE06": 5.62, "DD-r²SCAN": 6.79, "r²SCAN": 4.91}, "gap_under_pressure_meV_per_GPa": {"HSE06": 43.7, "DD-r²SCAN": 43.8, "r²SCAN": 42.1, "G₀W₀": 47.5}, "dipole_to_add_per_unit_charge_for_the_conduction_band_in_HSE06_eV": [12.2, 12.2, 4.4, 0.0, 0.0, 0.0]}, "states": [{"charge": 0, "net_spin_μB": 1, "structure_in_HSE06": {"point_group_within_0.04_Å": "m", "in_words": "One Ti has 4 N at 1.84 to 1.93 Å, and lies on a site of Al, which in the perfect crystal has 4 neighbours at a mean 1.89 Å. One Li has 3 N at 1.94 to 2.01 Å, and lies 0.21 Å from a site of Al, which in the perfect crystal has 4 neighbours at a mean 1.89 Å. The largest moments, in μB, are 0.65 on N.", "nearest_atoms_Å": ["Li 0.79 0.46 1.14", "Ti -0.79 -0.46 -1.14", "N -0.91 -0.52 0.69", "N -0.79 -2.29 -1.74", "N 0.80 0.46 -1.71", "N -2.38 0.47 -1.74", "N 2.42 -0.52 0.76", "N 0.76 2.35 0.76", "N 0.77 0.44 3.48"]}, "Bader_charges_and_volumes_in_HSE06": "Ti +2.10 e and 7.9 Å³; Li +0.87 e and 2.9 Å³; the perfect host's Al +2.48 e and 3.7 Å³; the perfect host's N -2.48 e and 17.0 Å³", "elastic_dipole_eV": {"HSE06": [10.8, 10.9, 2.6, 0.2, 0.3, -0.1], "DD-r²SCAN": [11.3, 11.4, 3.0, 0.2, 0.3, 0.0], "r²SCAN": [10.8, 10.9, 1.9, 0.3, 0.5, -0.1]}, "relaxation_volume_Å3": {"HSE06": 5.9, "DD-r²SCAN": 6.0, "r²SCAN": 5.8}, "slopes_of_the_formation_energy": {"meV_per_%_of_biaxial_strain": {"(0 0 1)": {"HSE06": -201, "DD-r²SCAN": -210, "r²SCAN": -207}}, "meV_per_%_of_strain_under_uniaxial_stress": {"[1 0 0], [1 1 0]": {"HSE06": -71, "DD-r²SCAN": -75, "r²SCAN": -73}, "[0 1 0]": {"HSE06": -72, "DD-r²SCAN": -76, "r²SCAN": -75}}}}, {"charge": -1, "net_spin_μB": 0, "structure_in_HSE06": {"point_group_within_0.1_Å": "m", "in_words": "One Ti has 4 N at 1.81 to 1.98 Å, and lies on a site of Al, which in the perfect crystal has 4 neighbours at a mean 1.89 Å. One Li has 4 N at 1.99 to 2.12 Å, and lies on a site of Al, which in the perfect crystal has 4 neighbours at a mean 1.89 Å.", "nearest_atoms_Å": ["Ti 0.00 -0.90 1.22", "Li 0.00 0.90 -1.22", "N 0.00 0.89 0.90", "N 1.61 -1.83 0.72", "N -1.61 -1.83 0.72", "N 0.00 -0.94 3.19", "N 1.66 1.83 -1.77", "N -1.66 1.83 -1.77", "N 0.00 -1.05 -1.73"]}, "Bader_charges_and_volumes_in_HSE06": "Ti +2.10 e and 7.9 Å³; Li +0.87 e and 2.9 Å³", "elastic_dipole_eV": {"HSE06": [13.8, 12.0, -3.4, 0.4, 0.0, 0.0], "DD-r²SCAN": [14.4, 12.6, -3.4, 0.4, 0.0, 0.0], "r²SCAN": [13.9, 12.1, -3.6, 0.4, 0.0, 0.0]}, "relaxation_volume_Å3": {"HSE06": 5.1, "DD-r²SCAN": 5.2, "r²SCAN": 5.2}, "relaxation_volume_with_the_Fermi_level_at_the_conduction_band_Å3": {"HSE06": -1.9, "DD-r²SCAN": -1.8, "r²SCAN": -1.6}, "slopes_of_the_formation_energy": {"meV_per_%_of_biaxial_strain": {"(0 0 1)": {"HSE06": -277, "DD-r²SCAN": -289, "r²SCAN": -279}}, "meV_per_%_of_strain_under_uniaxial_stress": {"[1 0 0]": {"HSE06": -110, "DD-r²SCAN": -115, "r²SCAN": -111}, "[1 1 0], [0 1 0]": {"HSE06": -93, "DD-r²SCAN": -97, "r²SCAN": -94}}}}, {"charge": -2, "net_spin_μB": 1, "structure_in_HSE06": {"point_group_within_0.04_Å": "m", "in_words": "One Ti has 1 N at 1.86 Å and 3 N at 2.03 to 2.16 Å, and lies 0.25 Å from a site of Al, which in the perfect crystal has 4 neighbours at a mean 1.89 Å. One Li has 4 N at 2.00 to 2.07 Å and 1 Ti at 2.88 Å, and lies on a site of Al, which in the perfect crystal has 4 neighbours at a mean 1.89 Å. The largest moments, in μB, are 0.83 on Ti.", "nearest_atoms_Å": ["Ti 0.00 -0.88 1.14", "Li 0.00 0.88 -1.14", "N 0.00 0.96 0.93", "N 1.67 1.80 -1.73", "N -1.67 1.80 -1.73", "N 1.69 -1.94 0.75", "N -1.69 -1.94 0.75", "N 0.00 -1.10 -1.63", "N 0.00 -0.97 3.29"]}, "Bader_charges_and_volumes_in_HSE06": "Ti +1.82 e and 9.2 Å³; Li +0.87 e and 2.8 Å³", "elastic_dipole_eV": {"HSE06": [21.5, 21.7, -7.6, 1.0, 0.0, 0.0], "DD-r²SCAN": [22.6, 22.8, -7.8, 1.1, 0.0, 0.0], "r²SCAN": [21.0, 21.3, -8.1, 1.0, 0.0, 0.0]}, "relaxation_volume_Å3": {"HSE06": 8.0, "DD-r²SCAN": 8.1, "r²SCAN": 7.8}, "relaxation_volume_with_the_Fermi_level_at_the_conduction_band_Å3": {"HSE06": -6.0, "DD-r²SCAN": -5.9, "r²SCAN": -5.7}, "slopes_of_the_formation_energy": {"meV_per_%_of_biaxial_strain": {"(0 0 1)": {"HSE06": -476, "DD-r²SCAN": -498, "r²SCAN": -468}}, "meV_per_%_of_strain_under_uniaxial_stress": {"[1 0 0]": {"HSE06": -167, "DD-r²SCAN": -175, "r²SCAN": -166}, "[1 1 0], [0 1 0]": {"HSE06": -170, "DD-r²SCAN": -178, "r²SCAN": -168}}}}], "levels": [{"transition": "(0/-1)", "notes": ["These charges' lowest forms are different centres, on unlike sites, along unlike axes or with their parts exchanged. So this level and its shifts hold only if the defect can move from one to the other."], "above_the_valence_band_eV": {"HSE06": 1.32, "DD-r²SCAN": 1.86, "r²SCAN": 0.87}, "growth_of_its_distance_from_the_valence_band_meV_per_GPa": {"HSE06": -5, "DD-r²SCAN": -5, "r²SCAN": -4}, "growth_of_its_distance_from_the_conduction_band_meV_per_GPa": {"HSE06": 48, "DD-r²SCAN": 49, "r²SCAN": 46}}, {"transition": "(-1/-2)", "above_the_valence_band_eV": {"HSE06": 4.55, "DD-r²SCAN": 4.98, "r²SCAN": 4.2}, "growth_of_its_distance_from_the_valence_band_meV_per_GPa": {"HSE06": 18, "DD-r²SCAN": 19, "r²SCAN": 16}, "growth_of_its_distance_from_the_conduction_band_meV_per_GPa": {"HSE06": 25, "DD-r²SCAN": 25, "r²SCAN": 26}}], "agreement_of_the_methods": "Each of the defect's volumes and slopes has 3 methods. Of the 18 that aren't close to zero, they agree on every sign, and their range is a median 5% of the largest size. They agree on the order of the charges' volumes.", "series_in_HSE06": {"hydrostatic_pressure": {"volume_change_%": [-1.5, 0.0, 1.5], "pressure_GPa": [3.27, 0.0, -3.08], "band_gap_eV": [5.761, 5.623, 5.485], "charge_0": {"change_in_formation_energy_meV": [113, 0, -119], "mean_distance_from_Ti_to_its_4_nearest_N_Å": [1.9, 1.907, 1.914], "mean_distance_from_Li_to_its_3_nearest_N_Å": [1.945, 1.961, 1.977]}, "charge_-1": {"change_in_formation_energy_meV": [97, 0, -104], "mean_distance_from_Ti_to_its_4_nearest_N_Å": [1.907, 1.913, 1.92], "mean_distance_from_Li_to_its_4_nearest_N_Å": [2.005, 2.025, 2.046]}, "charge_-2": {"change_in_formation_energy_meV": [153, 0, -161], "mean_distance_from_Ti_to_its_3_nearest_N_Å": [1.964, 1.972, 1.98], "mean_distance_from_Li_to_its_4_nearest_N_Å": [2.006, 2.026, 2.046]}, "(0/-1)_between_different_centres_above_the_valence_band_eV": [1.305, 1.321, 1.336], "(-1/-2)_above_the_valence_band_eV": [4.607, 4.551, 4.494]}, "biaxial_strain_on_(0 0 1)": {"strain_%": [-2.0, -1.0, 0.0, 1.0, 2.0], "stress_GPa": [-10.51, -5.05, 0.0, 4.65, 8.92], "volume_change_per_unit_strain": 1.42, "band_gap_eV": [6.014, 5.84, 5.623, 5.405, 5.189], "rise_of_the_valence_top_beyond_its_mean_slope_meV": [28, -2, 0, -4, -15], "charge_0": {"change_in_formation_energy_meV": [375, 195, 0, -207, -425], "mean_distance_from_Ti_to_its_4_nearest_N_Å": [1.891, 1.899, 1.907, 1.915, 1.924], "mean_distance_from_Li_to_its_3_nearest_N_Å": [1.915, 1.937, 1.961, 1.986, 2.012]}, "charge_-1": {"change_in_formation_energy_meV": [487, 270, 0, -282, -572], "mean_distance_from_Ti_to_its_4_nearest_N_Å": [1.895, 1.904, 1.913, 1.923, 1.934], "mean_distance_from_Li_to_its_4_nearest_N_Å": [1.988, 2.007, 2.025, 2.045, 2.064]}, "charge_-2": {"change_in_formation_energy_meV": [855, 472, 0, -476, -952], "mean_distance_from_Ti_to_its_3_nearest_N_Å": [1.945, 1.958, 1.972, 1.986, 2.001], "mean_distance_from_Li_to_its_4_nearest_N_Å": [1.987, 2.006, 2.026, 2.046, 2.067]}, "(0/-1)_between_different_centres_above_the_valence_band_eV": [1.433, 1.396, 1.321, 1.246, 1.174], "(-1/-2)_above_the_valence_band_eV": [4.919, 4.752, 4.551, 4.356, 4.171]}, "uniaxial_stress_along_[1 0 0]_unless_another_is_named": {"strain_%": [-1.0, 0.0, 1.0], "stress_GPa": [-3.53, 0.0, 3.35], "volume_change_per_unit_strain": 0.51, "band_gap_eV": [5.698, 5.623, 5.544], "charge_0": {"direction": ["[1 0 0]", null, "[0 1 0]"], "change_in_formation_energy_meV": [67, 0, -76], "mean_distance_from_Ti_to_its_4_nearest_N_Å": [1.904, 1.907, 1.91], "mean_distance_from_Li_to_its_3_nearest_N_Å": [1.952, 1.961, 1.969]}, "charge_-1": {"direction": ["[1 1 0]", null, "[1 0 0]"], "change_in_formation_energy_meV": [89, 0, -113], "mean_distance_from_Ti_to_its_4_nearest_N_Å": [1.91, 1.913, 1.917], "mean_distance_from_Li_to_its_4_nearest_N_Å": [2.019, 2.025, 2.032]}, "charge_-2": {"direction": ["[1 0 0]", null, "[1 1 0]"], "change_in_formation_energy_meV": [162, 0, -174], "mean_distance_from_Ti_to_its_3_nearest_N_Å": [1.967, 1.972, 1.977], "mean_distance_from_Li_to_its_4_nearest_N_Å": [2.018, 2.026, 2.033]}, "(0/-1)_between_different_centres_above_the_valence_band_eV": [1.342, 1.321, 1.283], "(-1/-2)_above_the_valence_band_eV": [4.625, 4.551, 4.49]}}, "run_times": ["HSE06 relaxation and search for lower states of the perfect supercell, in the DFT code (300 atoms): 30 s on one H100.", "HSE06 relaxation and search for lower states, in the DFT code, 3 runs (300 atoms): 33 to 52 s each on one H100.", "HSE06 relaxations and searches for lower states under strain of the perfect supercell, in the DFT code, 5 runs (300 atoms): 50 to 97 s each on one H200.", "HSE06 relaxations and searches for lower states under strain, in the DFT code, 3 runs (300 atoms): 249 to 416 s each on one H100.", "DD-r²SCAN relaxation and search for lower states of the perfect supercell, in the DFT code (300 atoms): 43 s on one H200.", "DD-r²SCAN relaxation and search for lower states, in the DFT code, 3 runs (300 atoms): 49 to 76 s each on one H100.", "r²SCAN relaxation and search for lower states of the perfect supercell, in the DFT code (300 atoms): 66 s on 16 vCPUs (AMD EPYC).", "r²SCAN relaxation and search for lower states, in the DFT code, 3 runs (300 atoms): 125 to 532 s each on 16 vCPUs (AMD EPYC, Intel Xeon)."]}